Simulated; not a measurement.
{"formula": "U2PtCu3Si4", "space_group": "P-4m2", "property": "Bader charges", "method": {"name": "r²SCAN, with Bader's analysis of the density", "program": "our DFT code", "known_error": "In our tests on over 100 crystals, our DFT code's and VASP's mean charges of an element differed by 0.01 e in the median, and by about 0.3 e at most, in perchlorates, where our DFT code's match a calculation with all the electrons."}, "notes": ["Sites are numbered by element in the order of the structure's list, and are given only where an element's atoms differ by 0.05 e or more.", "A Bader charge is not an oxidation state: in a salt it's usually smaller, and in an alloy it also counts how the atoms share the space.", "Our own script averages the atoms' charges, and gives any maximum of the density on a bond between two like atoms of a non-metal or metalloid to those atoms.", "Electrons between the atoms, as in an electride, count as an atom's unless the density has a maximum there.", "The values leave out spin–orbit coupling.", "The remaining notes are on the crystal's structure and ground state.", "A partly filled 5f shell has several states in r²SCAN, and a calculation can end in one that is up to 0.1 eV per atom above the lowest, with another gap and another ranking of the magnetic orders. In our tests, r²SCAN's volumes for metals with moments on uranium ran from 4% too small to 7% too large.", "DFT can miss strong correlation in the 5f bands of uranium, so the real states at the Fermi level may be quite different.", "r²SCAN can give a metal moments that are too large, or that the real one lacks, and can choose the wrong order."], "caution": "The crystal's structure or ground state is in some doubt; see the notes after the results.", "structure": {"cell": {"a": 4.007, "c": 10.123}, "sites": [["U", "2g", 0, 0.5, 0.2547], ["Pt", "1a", 0, 0, 0], ["Cu", "1b", 0.5, 0.5, 0], ["Cu", "1c", 0.5, 0.5, 0.5], ["Cu", "1d", 0, 0, 0.5], ["Si", "2g", 0, 0.5, 0.6308], ["Si", "2g", 0, 0.5, 0.8654]], "relaxed_in": "r²SCAN", "starting_structure": "a guess, made by putting other elements into another crystal's structure, and relaxing or resizing it with learned potentials"}, "values": {"mean_charges_e": {"U": 1.54, "Pt": -1.57, "Cu": -0.19, "Si": -0.23}, "charges_of_unlike_sites_e": {"Cu1": -0.05, "Cu2": -0.27, "Cu3": -0.26, "Si1": -0.52, "Si2": 0.05}, "mean_basin_volumes_Å3": {"U": 20.4, "Pt": 21.4, "Cu": 13.0, "Si": 15.3}}, "ground_state": {"method": "r²SCAN", "program": "our DFT code", "energy_above_hull_meV_per_atom": 4, "magnetic_order": "antiferromagnetic"}, "notes_on_the_results": {"notes": ["The remaining notes are on the crystal's structure and ground state.", "The ground state's moments on uranium are the spins alone, without the orbital moments that spin–orbit coupling brings. The real moments on uranium, and their order, may be quite different, and in many such metals they vanish."]}, "run_times": {"this_property": ["Our DFT code, r²SCAN single point with Bader charges (40 atoms, 144 k-points, spin-polarised): 8.6 min on 16 vCPUs (Intel Xeon)."]}}